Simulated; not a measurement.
{"formula": "Ba2(CO3)F2", "space_group": "Pbcn", "property": "phonon spectrum", "method": {"name": "harmonic phonons by finite displacements in r²SCAN", "program": "The DFT code for the forces and phonopy 4.13 for the interpolation, with our own scripts for the force constants and sums", "known_error": "In our tests of r²SCAN on insulators without moments, the highest optical frequency at Γ, without any longitudinal shift, was typically 1.3% from the measured one (91 crystals) and the entropy at 298 K 1.2% (62), with nine in ten within about 6 and 4%, but one soft polar mode was 30% too low."}, "notes": ["The force constants are from frozen waves at 8 distinct wavevectors, on a superlattice that is at least 14 Å across.", "The LO–TO splitting is from Born charges and ε∞ found by perturbation theory with r²SCAN.", "The optical frequencies at Γ are without the shift of the longitudinal modes.", "The sums over the modes are given whether or not the crystal survives to each temperature, and leave out anharmonicity and thermal expansion.", "An instability between the calculated wavevectors could be missed, as could a weak one to a uniform strain.", "The Debye temperature is that of a Debye spectrum with the same mean frequency, and can lie far from the usual one, which rests on the sound waves.", "The dispersion's lines are in the reciprocal axes of the conventional cell, and run from Γ up to the wave that doubles the primitive cell. A point with * is interpolated, which is least sure for the lowest branches, and can make a real mode imaginary. At ζ = 0 the longitudinal modes have their shift for that direction. Only the lowest and the highest modes are listed, and … stands for the rest.", "Wavevectors q are in the reciprocal axes of the conventional cell.", "The remaining notes are on the crystal's structure and ground state.", "The gap in r²SCAN is typically 20 to 30% too narrow, by our tests."], "values": {"has_imaginary_modes": false, "highest_frequency_cm-1": 1510, "optical_frequencies_at_gamma_cm-1": [58, 62, 66, 70, 76, 76, 83, 84, 88, 94, 94, 104, 107, 108, 114, 114, 115, 116, 118, 121, 130, 134, 135, 136, 147, 147, 148, 148, 148, 154, 154, 156, 157, 161, 164, 165, 170, 171, 177, 181, 182, 184, 185, 187, 193, 197, 210, 212, 212, 213, 217, 217, 222, 228, 230, 232, 234, 237, 239, 240, 248, 254, 255, 277, 283, 284, 285, 289, 293, 689, 689, 689, 690, 692, 692, 693, 693, 851, 851, 865, 866, 1069, 1069, 1070, 1071, 1385, 1397, 1409, 1430, 1433, 1440, 1441, 1483], "highest_longitudinal_frequency_at_gamma_cm-1": 1510, "frequencies_at_zone_boundary_cm-1": {"q = (1/2, 0, 0)": [37, 37, 44, 44, 72, 72, 78, 78, 84, 84, 87, 87, 88, 88, 94, 94, 108, 108, 115, 115, 127, 127, 128, 128, 130, 130, 138, 138, 142, 142, 144, 144, 158, 158, 159, 159, 168, 168, 168, 168, 181, 181, 185, 185, 190, 190, 194, 194, 199, 199, 201, 201, 218, 218, 219, 219, 226, 226, 232, 232, 243, 243, 250, 250, 274, 274, 274, 274, 291, 291, 312, 312, 689, 689, 690, 690, 692, 692, 693, 693, 851, 851, 865, 865, 1069, 1069, 1070, 1070, 1390, 1390, 1422, 1422, 1433, 1433, 1499, 1499], "q = (0, 1/2, 0)": [41, 41, 47, 47, 68, 68, 72, 72, 81, 81, 87, 87, 93, 93, 104, 104, 106, 106, 116, 116, 120, 120, 120, 120, 126, 126, 142, 142, 146, 146, 149, 149, 154, 154, 157, 157, 157, 157, 174, 174, 175, 175, 180, 180, 194, 194, 197, 197, 202, 202, 206, 206, 214, 214, 221, 221, 226, 226, 234, 234, 241, 241, 254, 254, 273, 273, 281, 281, 288, 288, 306, 306, 690, 690, 691, 691, 691, 691, 693, 693, 851, 851, 865, 865, 1069, 1069, 1070, 1070, 1390, 1390, 1430, 1430, 1459, 1459, 1463, 1463], "q = (0, 0, 1/2)": [43, 43, 52, 52, 69, 69, 73, 73, 75, 75, 83, 83, 84, 84, 95, 95, 112, 112, 114, 114, 119, 119, 124, 124, 128, 128, 139, 139, 148, 148, 153, 153, 160, 160, 163, 163, 163, 163, 171, 171, 175, 175, 186, 186, 187, 187, 189, 189, 207, 207, 218, 218, 220, 220, 226, 226, 227, 227, 232, 232, 244, 244, 245, 245, 274, 274, 280, 280, 286, 286, 291, 291, 688, 688, 691, 691, 691, 691, 693, 693, 859, 859, 861, 861, 1069, 1069, 1069, 1069, 1395, 1395, 1414, 1414, 1436, 1436, 1460, 1460], "q = (1/2, 1/2, 0)": [53, 53, 58, 58, 59, 59, 70, 70, 82, 82, 85, 85, 95, 95, 108, 108, 111, 111, 114, 114, 118, 118, 125, 125, 126, 126, 130, 130, 141, 141, 148, 148, 156, 156, 159, 159, 164, 164, 172, 172, 178, 178, 188, 188, 190, 190, 197, 197, 203, 203, 203, 203, 209, 209, 220, 220, 225, 225, 231, 231, 241, 241, 254, 254, 274, 274, 281, 281, 285, 285, 315, 315, 690, 690, 690, 690, 692, 692, 693, 693, 851, 851, 865, 865, 1069, 1069, 1070, 1070, 1390, 1390, 1414, 1414, 1433, 1433, 1498, 1498], "q = (0, 1/2, 1/2)": [57, 57, 57, 57, 62, 62, 62, 62, 81, 81, 81, 81, 92, 92, 92, 92, 111, 111, 111, 111, 124, 124, 124, 124, 137, 137, 137, 137, 147, 147, 147, 147, 154, 154, 154, 154, 168, 168, 168, 168, 178, 178, 178, 178, 200, 200, 200, 200, 201, 201, 201, 201, 218, 218, 218, 218, 229, 229, 229, 229, 246, 246, 246, 246, 283, 283, 283, 283, 289, 289, 289, 289, 690, 690, 690, 690, 692, 692, 692, 692, 860, 860, 860, 860, 1069, 1069, 1069, 1069, 1409, 1409, 1409, 1409, 1448, 1448, 1448, 1448], "q = (1/2, 0, 1/2)": [60, 60, 60, 60, 66, 66, 66, 66, 78, 78, 78, 78, 89, 89, 89, 89, 108, 108, 108, 108, 121, 121, 121, 121, 135, 135, 135, 135, 153, 153, 153, 153, 161, 161, 161, 161, 168, 168, 168, 168, 182, 182, 182, 182, 194, 194, 194, 194, 201, 201, 201, 201, 220, 220, 220, 220, 226, 226, 226, 226, 246, 246, 246, 246, 278, 278, 278, 278, 296, 296, 296, 296, 690, 690, 690, 690, 692, 692, 692, 692, 860, 860, 860, 860, 1069, 1069, 1069, 1069, 1404, 1404, 1404, 1404, 1454, 1454, 1454, 1454], "q = (1/2, 1/2, 1/2)": [64, 64, 64, 64, 68, 68, 68, 68, 74, 74, 74, 74, 85, 85, 85, 85, 119, 119, 119, 119, 123, 123, 123, 123, 130, 130, 130, 130, 148, 148, 148, 148, 155, 155, 155, 155, 171, 171, 171, 171, 183, 183, 183, 183, 195, 195, 195, 195, 200, 200, 200, 200, 216, 216, 216, 216, 226, 226, 226, 226, 248, 248, 248, 248, 280, 280, 280, 280, 297, 297, 297, 297, 690, 690, 690, 690, 692, 692, 692, 692, 860, 860, 860, 860, 1069, 1069, 1069, 1069, 1404, 1404, 1404, 1404, 1455, 1455, 1455, 1455]}, "dispersion_cm-1": {"(ζ, 0, 0)": {"ζ = 0": [0, 0, 0, 58, 62, 66, 70, 76, 76, 83, 84, 88, 94, 94, 104, 107, 108, "…", 1430, 1433, 1440, 1483, 1510], "ζ = 1/4*": [19, 23, 42, 55, 58, 70, 73, 75, 79, 82, 83, 87, 89, 97, 99, "…", 1431, 1431, 1437, 1488, 1507], "ζ = 1/2": [37, 37, 44, 44, 72, 72, 78, 78, 84, 84, 87, 87, 88, 88, 94, 94, 108, 108, 115, 115, 127, 127, 128, 128, 130, 130, 138, 138, 142, 142, "…", 1070, 1070, 1390, 1390, 1422, 1422, 1433, 1433, 1499, 1499]}, "(0, ζ, 0)": {"ζ = 0": [0, 0, 0, 58, 62, 66, 70, 76, 76, 83, 84, 88, 94, 94, 104, 107, 108, "…", 1433, 1440, 1441, 1473, 1483], "ζ = 1/4*": [22, 23, 45, 61, 63, 63, 64, 69, 83, 85, 86, 87, 94, 94, 95, 106, "…", 1432, 1446, 1448, 1469, 1477], "ζ = 1/2": [41, 41, 47, 47, 68, 68, 72, 72, 81, 81, 87, 87, 93, 93, 104, 104, 106, 106, 116, 116, 120, 120, 120, 120, 126, 126, 142, 142, 146, 146, "…", 1070, 1070, 1390, 1390, 1430, 1430, 1459, 1459, 1463, 1463]}, "(0, 0, ζ)": {"ζ = 0": [0, 0, 0, 58, 62, 66, 70, 76, 77, 83, 84, 88, 94, 94, 104, 107, 108, "…", 1430, 1433, 1440, 1441, 1489], "ζ = 1/4*": [23, 27, 43, 58, 61, 65, 70, 71, 76, 80, 86, 86, 93, 95, 96, "…", 1431, 1433, 1440, 1441, 1480], "ζ = 1/2": [43, 43, 52, 52, 69, 69, 73, 73, 75, 75, 83, 83, 84, 84, 95, 95, 112, 112, 114, 114, 119, 119, 124, 124, 128, 128, 139, 139, 148, 148, "…", 1069, 1069, 1395, 1395, 1414, 1414, 1436, 1436, 1460, 1460]}}, "density_of_states": {"bin_width_cm-1": 100, "percent_of_modes": [16, 34, 23, 1, 0, 0, 8, 0, 4, 0, 4, 0, 0, 2, 7, 0]}, "mean_frequency_cm-1": 381, "mean_frequency_by_element_cm-1": {"Ba": 106, "C": 989, "O": 468, "F": 223}, "debye_temperature_of_the_mean_frequency_K": 731, "widest_gap_cm-1": 358, "branch_groups": [{"branches": 72, "range_cm-1": [0, 330], "kinetic_energy_percent": {"Ba": 33, "F": 33, "O": 30}}, {"branches": 8, "range_cm-1": [688, 693], "kinetic_energy_percent": {"O": 93}}, {"branches": 4, "range_cm-1": [851, 866], "kinetic_energy_percent": {"C": 79, "O": 21}}, {"branches": 4, "range_cm-1": [1069, 1071], "kinetic_energy_percent": {"O": 100}}, {"branches": 8, "range_cm-1": [1385, 1510], "kinetic_energy_percent": {"C": 73, "O": 27}}], "zero_point_energy_meV_per_atom": 70.9, "vibrational_free_energy_meV_per_atom": {"50 K": 70, "100 K": 68, "200 K": 53, "298 K": 30, "600 K": -76, "1000 K": -270}, "vibrational_entropy_J_per_K_mol_atoms": {"50 K": 2.7, "100 K": 8.7, "200 K": 18.8, "298 K": 26.0, "600 K": 40.5, "1000 K": 52.3}, "isochoric_heat_capacity_J_per_K_mol_atoms": {"50 K": 5.4, "100 K": 11.9, "200 K": 16.9, "298 K": 19.0, "600 K": 22.3, "1000 K": 23.8}, "isochoric_specific_heat_at_298_K_J_per_g_K": 0.409, "mean_on_site_force_constant_N_per_m": {"Ba": 111, "C": 864, "O": 361, "F": 60}, "rms_displacement_along_one_axis_at_298_K_Å": {"Ba": 0.095, "C": 0.098, "O": 0.124, "F": 0.117}, "rms_displacement_along_one_axis_at_0_K_Å": {"Ba": 0.038, "C": 0.055, "O": 0.068, "F": 0.067}, "rms_displacement_by_axis_at_298_K_Å": {"Ba": {"a": 0.095, "b": 0.088, "c": 0.1}, "C": {"a": 0.101, "b": 0.089, "c": 0.102}, "O": {"a": 0.118, "b": 0.102, "c": 0.149}, "F": {"a": 0.11, "b": 0.114, "c": 0.125}}}, "structure": {"cell": {"a": 8.36, "b": 8.653, "c": 7.101}, "sites": [["Ba", "8d", 0.1874, 0.1613, 0.0359], ["C", "4c", 0, 0.5152, 0.25], ["O", "4c", 0, 0.6652, 0.25], ["O", "8d", 0.1283, 0.4412, 0.2067], ["F", "8d", 0.1186, 0.1185, 0.4063]], "relaxed_in": "r²SCAN", "starting_structure": "a guess, made by putting other elements into another crystal's structure, and relaxing or resizing it with learned potentials"}, "ground_state": {"method": "r²SCAN", "program": "dft", "energy_above_hull_meV_per_atom": 9, "magnetic_order": "none"}, "notes_on_the_results": {"notes": ["The zone's boundary is listed only where a wave doubles the cell. The softest mode there has 78% of its kinetic energy on Ba and 13% on O, and moves the atoms mostly along c."]}, "run_times": {"this_property": ["r²SCAN single point (32 atoms, 32 k-points): 29 s on 4 vCPUs (AMD EPYC).", "r²SCAN single point, 114 runs: from 12 s (32 atoms, 32 k-points) to 43 s (64 atoms, 16 k-points) on 16 vCPUs (AMD EPYC), summing to 46 min.", "r²SCAN DFPT permittivity and Born charges with their ground state (32 atoms, 24 k-points, further k-points of its own for the field's response): 28 s on 16 vCPUs (AMD EPYC).", "phonopy, phonon spectrum and thermal properties from given force constants (32 atoms): 12 s on 4 vCPUs (Intel Xeon).", "phonopy, phonon density of states from given force constants (32 atoms): 2 s on 4 vCPUs (Intel Xeon).", "phonopy, phonon dispersion from given force constants (32 atoms): 2 s on 4 vCPUs (Intel Xeon).", "Together these used 12 vCPU-hours."]}}